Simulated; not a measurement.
{"title": "Diffusion of Ge through NbSi₂, as an interstitial", "series": ["Ge in silicides, between the sites", "Guests in NbSi₂, between the sites"], "method": "Plane-wave PAW DFT in our DFT code, in a neutral periodic cell of the ideal crystal, of fixed size, at 0 K, with no zero-point energy or spin–orbit coupling. The learned potential PET-OMat-S 1.0 proposed starting structures, and gives none of the values. r²SCAN relaxed them with quicker settings: a 2×2×2 k-mesh, a smearing of 0.2 eV, coarser grids, larger cores for a host's late metals, and plane waves that fade out around 390 eV. r²SCAN's energies are single points at those structures, on a 5×5×5 mesh (interpolated from a coarser one) with that cutoff at 390 eV and a search for lower electronic and magnetic states, and are extrapolated from a smearing of 0.1 eV to none. PBEsol, RPBE and optB86b-vdW gave single points on the coarse mesh, with spin only where r²SCAN has moments and with those structures stretched to each one's own lattice, and take r²SCAN's correction for the mesh.", "search": "The potential found 15 forms and tried 76 paths between them. r²SCAN then made 20 relaxations, screened the saddles that could matter by single points, and made 15 climbing-image elastic bands, from bent starts. No saddle's vibrations were calculated. The search lets the guest push out a host atom that stays near, but adds no other defect to the ideal crystal. This is diffusion through the perfect lattice, while in a real film grain boundaries are often much faster.", "definitions": "The migration barrier is the highest saddle of the lowest path found on which the guest can travel without end, over the defect's lowest form. The highest saddle over the guest's own element is the solution energy plus the barrier. The guest comes from diamond-cubic Ge. A relaxation volume is by how much the defect would swell the crystal at a fixed shape (which the bulk modulus also assumes), and directions are on the conventional cell's three axes.", "known_errors": "Interstitials' barriers in compounds haven't been checked against measurements. In tests, a final mesh 1.6 times as dense moved 9 barriers by 0.01 eV on average (0.4% of their size, and 0.03 eV at most), and 21 vacancies' formation energies by 0.03 eV on average (1.4% of their size, and 0.13 eV at most). Cells of twice the size moved 14 barriers by 0.09 eV on average (3.0% of their size, and 0.39 eV at most), and 12 vacancies' formation energies by 0.07 eV on average (2.3% of their size, and 0.29 eV at most). VASP in our DFT code's place moved 7 barriers by 0.01 eV on average (0.3% of their size, and 0.02 eV at most), and 4 vacancies' formation energies by 0.01 eV on average (0.3% of their size, and 0.02 eV at most). The search can miss a lower path or form. Of 53 routes that a test searched again, twice as hard and with other potentials, 4 ended with a saddle or a resting form over 0.1 eV lower, and 2 with one that much higher, by up to 23% of the barrier. ", "host": {"name": "NbSi₂", "structure": "CrSi₂ type", "space_group": "P6_222 (180)", "r²SCAN lattice constants, Å": [4.795, 4.795, 6.582], "r²SCAN bulk modulus, GPa": 185, "supercell": "162 sites, at least 13.16 Å from their images", "formation energy, eV per atom": {"r²SCAN": -0.54, "PBEsol": -0.66, "RPBE": -0.53, "optB86b-vdW": -0.53}, "r²SCAN mean Bader charges, e": {"Nb": 0.9, "Si": -0.45}, "r²SCAN chemical potentials, in eV from the pure elements'": {"Nb-rich": {"Nb": 0.0, "Si": -0.8}, "Si-rich": {"Nb": -1.61, "Si": 0.0}}}, "values": {"migration barrier, eV": {"r²SCAN": 0.9, "PBEsol": 0.79, "RPBE": 0.81, "optB86b-vdW": 0.83}, "solution energy, eV": {"r²SCAN": 3.65, "PBEsol": 3.61, "RPBE": 3.64, "optB86b-vdW": 3.54}, "highest saddle over the guest's own element, eV": {"r²SCAN": 4.55, "PBEsol": 4.4, "RPBE": 4.45, "optB86b-vdW": 4.37}, "directions": "That barrier is for travel along [0 0 1] or any equivalent.", "migration barrier in all three dimensions, eV": {"r²SCAN": 1.27, "PBEsol": 1.1, "RPBE": 1.16, "optB86b-vdW": 1.17}, "with the guest never resting on a host atom's site": {"lowest such form over the lowest of all, eV": {"r²SCAN": 0.38, "PBEsol": 0.42, "RPBE": 0.46, "optB86b-vdW": 0.45}, "migration barrier from that form, eV": {"r²SCAN": 1.7, "PBEsol": 1.56, "RPBE": 1.47, "optB86b-vdW": 1.53}}, "agreement": "r²SCAN, PBEsol, RPBE and optB86b-vdW put the migration barrier from 0.79 to 0.90 eV, a spread of 12% of r²SCAN's value."}, "rates": {"about": "Each is log₁₀ of a rate in s⁻¹, as ν exp(−E/kT) with that functional's energy. ν is 3.6 THz, the frequency in a sine-shaped well of the limiting hop's r²SCAN height, length and mass. That leaves out the entropy and the number of equivalent hops, which can add two or more decades, and an error of 0.1 eV is 0.75 decades at 400 °C.", "one interstitial's passages over the highest saddle": {"100 °C": {"r²SCAN": 0.4, "PBEsol": 1.9, "RPBE": 1.6, "optB86b-vdW": 1.4}, "400 °C": {"r²SCAN": 5.8, "PBEsol": 6.6, "RPBE": 6.5, "optB86b-vdW": 6.4}, "800 °C": {"r²SCAN": 8.3, "PBEsol": 8.8, "RPBE": 8.8, "optB86b-vdW": 8.7}}}, "the lowest form, in r²SCAN": {"form": "The guest is on a site of Si, 0.07 Å from its centre. An atom of Si (3.6 Å from the guest) lies off the sites, 2.23 Å from an atom of Si.", "guest's nearest atoms' distances, Å": {"Si": [2.48, 2.56, 2.71, 2.82, 2.93, 3.18], "Nb": [2.61, 2.64, 2.73, 2.83, 2.84]}, "guest's moment, μB": 0.0, "relaxation volume, Å³": 19.8, "atoms around the guest (x y z from it, Å)": "Si -0.47 1.39 -2.00; Si 1.16 -0.62 2.20; Nb -1.28 0.72 2.16; Nb -0.09 -1.38 -2.25; Si 2.28 1.45 0.03; Nb 2.34 -1.40 0.00; Si -0.14 -2.82 -0.06; Nb -0.06 2.83 -0.01; Nb -2.48 -1.37 -0.05; Si -2.59 1.37 -0.01; Si 1.12 2.03 2.17; Si -1.27 -2.13 2.15; Si 2.78 0.11 -1.94; Si -2.60 0.03 -2.26"}, "the highest saddle, in r²SCAN": {"on a hop in which": "the guest moves 1.44 Å and an atom of Si moves 1.28 Å", "guest's nearest atoms' distances, Å": {"Si": [2.31, 2.31, 2.37, 2.54], "Nb": [2.52, 2.56, 2.73]}, "guest's moment, μB": 0.0, "relaxation volume, Å³": 19.5, "atoms around the guest (x y z from it, Å)": "Si 1.76 -0.31 -1.46; Si -0.80 1.20 1.81; Si -1.91 -1.19 -0.76; Nb -1.78 1.65 -0.68; Si -0.46 -1.91 1.61; Nb 1.97 -0.49 1.56; Nb 0.69 -2.56 -0.68; Si 0.76 3.02 -0.65; Si -1.66 0.23 -2.86; Nb -2.89 -0.44 1.56; Nb 0.71 1.60 -2.86; Si 0.47 -1.24 -3.08; Si 1.91 2.35 1.53"}, "path": {"about": "Energies here are r²SCAN's with the quicker settings, over form A, which is the lowest with the final ones. These hops can be repeated without end, and each round advances the guest by 2.19 Å along [0 0 1] on average.", "forms": {"A": {"energy, eV": 0.0, "form": "The guest is on a site of Si, 0.07 Å from its centre. An atom of Si (3.6 Å from the guest) lies off the sites, 2.23 Å from an atom of Si."}, "B": {"energy, eV": 0.22, "form": "The guest is on a site of Si, 0.47 Å from its centre. An atom of Si (2.3 Å from the guest) lies off the sites, 2.22 Å from an atom of Si."}, "C": {"energy, eV": 0.52, "form": "The guest is on a site of Si, 0.2 Å from its centre. An atom of Si (4.5 Å from the guest) lies off the sites, 2.21 Å from an atom of Si."}, "D": {"energy, eV": 0.63, "form": "The guest is on a site of Si, 0.41 Å from its centre. An atom of Si (2.3 Å from the guest) lies off the sites, 2.2 Å from an atom of Si."}, "E": {"energy, eV": 0.39, "form": "The guest lies off the sites, 1.71 Å from the nearest."}, "F": {"energy, eV": 0.4, "form": "The guest is on a site of Si, 0.05 Å from its centre. An atom of Si (3.8 Å from the guest) lies off the sites, 2.22 Å from an atom of Si."}}, "hops": [{"from": "B", "to": "C", "in which": "an atom of Si moves 1.46 Å and an atom of Si moves 1.31 Å", "top, eV": 0.73}, {"from": "C", "to": "D", "in which": "an atom of Si moves 1.64 Å and an atom of Si moves 1.56 Å", "top, eV": 0.76}, {"from": "D", "to": "E", "in which": "the guest moves 1.44 Å and an atom of Si moves 1.28 Å", "top, eV": 0.9}, {"from": "E", "to": "D", "in which": "the guest moves 1.44 Å and an atom of Si moves 1.28 Å", "top, eV": 0.9}, {"from": "D", "to": "A", "in which": "an atom of Si moves 1.37 Å and an atom of Si moves 1.28 Å", "top, eV": 0.72}, {"from": "A", "to": "F", "in which": "an atom of Si moves 1.36 Å and an atom of Si moves 1.22 Å", "top, eV": 0.52}, {"from": "F", "to": "B", "in which": "an atom of Si moves 1.47 Å and an atom of Si moves 1.24 Å", "top, eV": 0.66}]}, "run_times": ["r²SCAN relaxation of the perfect supercell, in our DFT code (162 atoms): 75 s on 16 vCPUs (AMD EPYC).", "r²SCAN single points at the full cutoff, on the fine mesh with a search for lower electronic states, and on the coarse mesh, in our DFT code, 8 runs (162 to 163 atoms): 32 to 38 s each on one H100.", "single points in PBEsol, RPBE, optB86b-vdW, in our DFT code, 2 runs (162 to 163 atoms): 15 to 50 s each on one H100.", "relaxations of a reference crystal or molecule in each functional, in our DFT code, 8 runs (1 to 9 atoms): 5 to 38 s each on 8 vCPUs (AMD EPYC).", "a search for forms and paths with the learned potential PET-OMat-S 1.0, which only proposes structures (163 atoms): 1,672 s on 8 vCPUs (AMD EPYC).", "a stretch of the search for the lowest path, which is many r²SCAN relaxations and elastic bands, in our DFT code (163 atoms): 462 s on one H100."]}